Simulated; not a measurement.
{"formula": "GaAlS3", "space_group": "Pnma", "property": "orbital make-up of the electronic states", "method": {"name": "r²SCAN, with Löwdin's projections of the states", "program": "our DFT code", "known_error": "In our tests on 61 crystals, our DFT code and VASP agreed within 0.05 eV on a centre and 1 point on a share nine times in ten, but another choice of orbitals often changes a share by 10 to 60% of itself, and typically moves a centre by 0.1 eV, or by 0.3 for an early metal's d and 0.7 for a metal's p."}, "notes": ["Our DFT code projects the states on free atoms' orbitals, made orthogonal by Löwdin's method, and our own script averages over energy, so counts and shares are approximate.", "A shell's centre is the mean energy of the middle 80% of its filled states, over all its element's atoms, and its marks are the means around their 10% and 90% points. Its count includes its share of the bonds, so a formally empty shell has one too.", "Energies are from the valence-band top, and states are counted down to −17 eV. A shell may have gaps between its marks, so its centre is a mean and needn't be a level. Weight in a distant band can pull a mark far out, and the centre too.", "The shares of the highest filled and the lowest empty state are means over any states that are degenerate with them. Those within 0.3 eV can differ, since a flatter band nearby can outweigh that state.", "The remaining notes are on the crystal's structure and ground state.", "The gap in r²SCAN is typically 20 to 30% too narrow, by our tests."], "caution": "Some of these results are doubtful; see the notes after them.", "structure": {"cell": {"a": 9.839, "b": 3.57, "c": 11.886}, "sites": [["Ga", "4c", 0.2359, 0.25, 0.2035], ["Al", "4c", 0.3972, 0.25, 0.8901], ["S", "4c", 0.2631, 0.25, 0.3938], ["S", "4c", 0.4056, 0.25, 0.6837], ["S", "4c", 0.427, 0.25, 0.0961]], "relaxed_in": "r²SCAN", "starting_structure": "a guess, made by putting other elements into another crystal's structure, and relaxing or resizing it with learned potentials"}, "values": {"filled_shells": {"Ga 4s": {"electrons_per_atom": 0.9, "centre_eV": -7.14, "lower_mark_eV": -13.3, "upper_mark_eV": -3.5}, "Ga 4p": {"electrons_per_atom": 1.7, "centre_eV": null, "lower_mark_eV": null, "upper_mark_eV": -1.4}, "Al 3p": {"electrons_per_atom": 1.7, "centre_eV": null, "lower_mark_eV": null, "upper_mark_eV": -1.5}, "S 3p": {"electrons_per_atom": 4.6, "centre_eV": -2.24, "lower_mark_eV": -5.3, "upper_mark_eV": -0.5}}, "shares_within_0.3_eV_of_the_valence_band_top_percent": {"S 3p": 94, "Al 3p": 2, "Ga 4p": 1, "the rest": 3}, "shares_within_0.3_eV_of_the_conduction_band_bottom_percent": {"S 3p": 25, "Ga 4s": 17, "Ga 4p": 11, "Al 3p": 2, "the rest": 45}, "shares_of_the_highest_filled_state_percent": {"S 3p": 95, "Al 3p": 1, "the rest": 3}, "shares_of_the_lowest_empty_state_percent": {"Ga 4p": 19, "S 3p": 17, "Ga 4s": 17, "Al 3p": 2, "the rest": 44}}, "ground_state": {"method": "r²SCAN", "program": "our DFT code", "energy_above_hull_meV_per_atom": 0, "magnetic_order": "none"}, "notes_on_the_results": {"notes": ["Part of Ga 4p lies far down, among the s bands, which pull its lower mark down to −12.8 eV, and can pull its centre too, which comes out at −5.83 eV, so neither is given as a value.", "Part of Al 3p lies far down, among the s bands, which pull its lower mark down to −13.1 eV, and can pull its centre too, which comes out at −6.34 eV, so neither is given as a value.", "The rest of the states lies in shells that aren't named, such as most elements' outer s, or in no orbital, as between the atoms. At the conduction-band bottom it is so large that the named shells are a poor description."]}, "run_times": {"this_property": ["Our DFT code, r²SCAN single point with density of states (20 atoms, 63 k-points, 480-point k-mesh for the density of states): 31 s on 16 vCPUs (AMD EPYC)."]}}